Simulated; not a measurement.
{"series": "Clusters of 4 atoms on TiN(111), with a full layer of O in the places of the next N, and H on one O in three", "what_changes": "the metal", "about": "These values are gathered from the members' own records, and the series may have further members that aren't given here. A pair of members is compared in the methods that have both. The methods disagree on it if two put it in opposite orders, each by more than any stated margin, and it's otherwise too close to tell if one is within that margin. Signs are counted likewise. A percentage is null where the mean size is within the margin. Agreement between methods doesn't show that they're right.", "quantities": [{"quantity": "heaped less flat, for the whole cluster (positive if flat is lower), in eV", "methods_and_checks": ["Slab DFT in our DFT code, on the lowest flat and heaped clusters that a search with learned potentials and DFT found. Each semilocal method relaxed those, and any hybrid's or VASP's values are single points. A positive binding is a gain. One that breaks or much stretches a bond of the slab counts as reacted, and is used only where no other was found, or where most clusters react. A cluster is heaped if an atom sits on top of others, or stands over 1.2 Å above one and clearly further from the slab, so an upright one counts. Any other is called flat, and can be tilted, puckered or even three-dimensional. Either may be a saddle. This method missed our own marks against measurements. In r²SCAN+rVV10, dimers' binding on metals had a median error of 47% (0.09 eV; always guessing the measured median gives 34%), too strong in 6 of 14, with the right sign in 10 of 11 changes over 0.1 eV. Lone atoms' binding, nearly all on metals, had a median error of 26% (0.53 eV; always guessing the measured median gives 15%), too strong in 21 of 26, with the right sign in 48 of 62 changes over 0.1 eV. Whether the flat cluster of six is the lower gave the observed wetting in 50 of 59 pairs, and wrongly said 'wets' in 9 and 'does not wet' in 0, while guessing that metals alone are wetted gets 50. No nitride, silica or passivated face was among these. The search can miss a form's lowest cluster, and the slab, its mesh or a sheet's cell can be too small. A search of twice the effort from another seed, on 25 random pairs whose surface mostly stays intact, ended over 0.1 eV lower for 8 of 129 structures and as much higher for 1 (by at most 1.2 eV, or 11% of that one's binding against free atoms). It found 6 forms that the first hadn't, and missed 3. With a denser mesh (and a metal one layer thicker) or a wider sheet, the binding per atom of 12 clusters of four against free atoms moved by at most 0.09 eV (2%). Heaped less flat moved by at most 0.11 eV (10% of its mean size), but for one case whose new search missed the lowest heap, by 2.0 eV."], "members": [{"member": "Co", "note": "A reacted structure lies 2.6 eV lower in r²SCAN+rVV10. Its own record lists doubts.", "r²SCAN+rVV10": -1.11, "RPBE": -1.36}, {"member": "Cu", "note": "Its flat form's atoms differ in height by 1.2 Å, so that form isn't a level layer. In RPBE its lone adatom is another, from a wider search. Its own record lists doubts.", "r²SCAN+rVV10": -1.45, "RPBE": -1.08, "PBEsol": -1.35}, {"member": "Ir", "note": "Its flat form's atoms differ in height by 1.1 Å, so that form isn't a level layer. A reacted structure lies 1.3 eV lower in r²SCAN+rVV10. Its own record lists doubts.", "r²SCAN+rVV10": -0.82, "RPBE": -1.12, "PBEsol": -0.92}, {"member": "Mo", "note": "A reacted structure lies 2.2 eV lower in r²SCAN+rVV10. Its own record lists doubts.", "r²SCAN+rVV10": -0.47, "RPBE": -0.44}, {"member": "Ru", "note": "A reacted structure lies 1.1 eV lower in r²SCAN+rVV10. Its own record lists doubts.", "r²SCAN+rVV10": -1.5, "RPBE": -2.54}], "agreement": {"margin": 0.05, "RPBE against r²SCAN+rVV10": {"on_each_member's_sign": {"agree": 5, "disagree": 0}, "on_each_pair's_order": {"agree": 7, "disagree": 1, "too_close_to_tell": 2}, "mean_difference": -0.238, "mean_absolute_difference_as_percent_of_the_mean_size": 37.2, "mean_absolute_difference_in_changes_between_members_as_percent_of_their_mean_size": 117.1}, "PBEsol against r²SCAN+rVV10": {"on_each_member's_sign": {"agree": 2, "disagree": 0}, "on_each_pair's_order": {"agree": 1, "disagree": 0}, "mean_difference": 0.0, "mean_absolute_difference_as_percent_of_the_mean_size": 8.8, "mean_absolute_difference_in_changes_between_members_as_percent_of_their_mean_size": 31.7}}}, {"quantity": "binding per atom, against lone adatoms, in eV", "methods_and_checks": ["Slab DFT in our DFT code, on the lowest flat and heaped clusters that a search with learned potentials and DFT found. Each semilocal method relaxed those, and any hybrid's or VASP's values are single points. A positive binding is a gain. One that breaks or much stretches a bond of the slab counts as reacted, and is used only where no other was found, or where most clusters react. A cluster is heaped if an atom sits on top of others, or stands over 1.2 Å above one and clearly further from the slab, so an upright one counts. Any other is called flat, and can be tilted, puckered or even three-dimensional. Either may be a saddle. This method missed our own marks against measurements. In r²SCAN+rVV10, dimers' binding on metals had a median error of 47% (0.09 eV; always guessing the measured median gives 34%), too strong in 6 of 14, with the right sign in 10 of 11 changes over 0.1 eV. Lone atoms' binding, nearly all on metals, had a median error of 26% (0.53 eV; always guessing the measured median gives 15%), too strong in 21 of 26, with the right sign in 48 of 62 changes over 0.1 eV. Whether the flat cluster of six is the lower gave the observed wetting in 50 of 59 pairs, and wrongly said 'wets' in 9 and 'does not wet' in 0, while guessing that metals alone are wetted gets 50. No nitride, silica or passivated face was among these. The search can miss a form's lowest cluster, and the slab, its mesh or a sheet's cell can be too small. A search of twice the effort from another seed, on 25 random pairs whose surface mostly stays intact, ended over 0.1 eV lower for 8 of 129 structures and as much higher for 1 (by at most 1.2 eV, or 11% of that one's binding against free atoms). It found 6 forms that the first hadn't, and missed 3. With a denser mesh (and a metal one layer thicker) or a wider sheet, the binding per atom of 12 clusters of four against free atoms moved by at most 0.09 eV (2%). Heaped less flat moved by at most 0.11 eV (10% of its mean size), but for one case whose new search missed the lowest heap, by 2.0 eV."], "members": [{"member": "Co", "note": "A reacted structure lies 2.6 eV lower in r²SCAN+rVV10. Its own record lists doubts.", "r²SCAN+rVV10": 0.86, "RPBE": 1.09}, {"member": "Cu", "note": "Its flat form's atoms differ in height by 1.2 Å, so that form isn't a level layer. In RPBE its lone adatom is another, from a wider search. Its own record lists doubts.", "r²SCAN+rVV10": 1.15, "RPBE": 1.09, "PBEsol": 1.08}, {"member": "Ir", "note": "Its flat form's atoms differ in height by 1.1 Å, so that form isn't a level layer. A reacted structure lies 1.3 eV lower in r²SCAN+rVV10. Its own record lists doubts.", "r²SCAN+rVV10": 2.76, "RPBE": 2.86}, {"member": "Mo", "note": "A reacted structure lies 2.2 eV lower in r²SCAN+rVV10. Its own record lists doubts.", "r²SCAN+rVV10": 1.61, "RPBE": 1.6, "PBEsol": 1.33}, {"member": "Rh", "note": "A reacted structure lies 2.1 eV lower in r²SCAN+rVV10. Its own record lists doubts.", "r²SCAN+rVV10": 1.25, "RPBE": 1.36, "PBEsol": 1.22}, {"member": "Ru", "note": "A reacted structure lies 1.1 eV lower in r²SCAN+rVV10. Its own record lists doubts.", "r²SCAN+rVV10": 1.58, "RPBE": 2.01, "PBEsol": 1.45}, {"member": "W", "note": "A reacted structure lies 3.2 eV lower in r²SCAN+rVV10. Its own record lists doubts.", "r²SCAN+rVV10": 1.87, "PBEsol": 1.57}], "agreement": {"margin": 0.04, "RPBE against r²SCAN+rVV10": {"on_each_member's_sign": {"agree": 6, "disagree": 0}, "on_each_pair's_order": {"agree": 13, "disagree": 0, "too_close_to_tell": 2}, "mean_difference": 0.133, "mean_absolute_difference_as_percent_of_the_mean_size": 10.2, "mean_absolute_difference_in_changes_between_members_as_percent_of_their_mean_size": 28.4}, "PBEsol against r²SCAN+rVV10": {"on_each_member's_sign": {"agree": 5, "disagree": 0}, "on_each_pair's_order": {"agree": 9, "disagree": 0, "too_close_to_tell": 1}, "mean_difference": -0.162, "mean_absolute_difference_as_percent_of_the_mean_size": 10.9, "mean_absolute_difference_in_changes_between_members_as_percent_of_their_mean_size": 41.7}}}, {"quantity": "energy per atom over the bulk metal, in eV", "methods_and_checks": ["Slab DFT in our DFT code, on the lowest flat and heaped clusters that a search with learned potentials and DFT found. Each semilocal method relaxed those, and any hybrid's or VASP's values are single points. A positive binding is a gain. One that breaks or much stretches a bond of the slab counts as reacted, and is used only where no other was found, or where most clusters react. A cluster is heaped if an atom sits on top of others, or stands over 1.2 Å above one and clearly further from the slab, so an upright one counts. Any other is called flat, and can be tilted, puckered or even three-dimensional. Either may be a saddle. This method missed our own marks against measurements. In r²SCAN+rVV10, dimers' binding on metals had a median error of 47% (0.09 eV; always guessing the measured median gives 34%), too strong in 6 of 14, with the right sign in 10 of 11 changes over 0.1 eV. Lone atoms' binding, nearly all on metals, had a median error of 26% (0.53 eV; always guessing the measured median gives 15%), too strong in 21 of 26, with the right sign in 48 of 62 changes over 0.1 eV. Whether the flat cluster of six is the lower gave the observed wetting in 50 of 59 pairs, and wrongly said 'wets' in 9 and 'does not wet' in 0, while guessing that metals alone are wetted gets 50. No nitride, silica or passivated face was among these. The search can miss a form's lowest cluster, and the slab, its mesh or a sheet's cell can be too small. A search of twice the effort from another seed, on 25 random pairs whose surface mostly stays intact, ended over 0.1 eV lower for 8 of 129 structures and as much higher for 1 (by at most 1.2 eV, or 11% of that one's binding against free atoms). It found 6 forms that the first hadn't, and missed 3. With a denser mesh (and a metal one layer thicker) or a wider sheet, the binding per atom of 12 clusters of four against free atoms moved by at most 0.09 eV (2%). Heaped less flat moved by at most 0.11 eV (10% of its mean size), but for one case whose new search missed the lowest heap, by 2.0 eV."], "members": [{"member": "Co", "note": "A reacted structure lies 2.6 eV lower in r²SCAN+rVV10. Its own record lists doubts.", "r²SCAN+rVV10": 2.26, "RPBE": 2.2}, {"member": "Cu", "note": "Its flat form's atoms differ in height by 1.2 Å, so that form isn't a level layer. In RPBE its lone adatom is another, from a wider search. Its own record lists doubts.", "r²SCAN+rVV10": 1.76, "RPBE": 1.46, "PBEsol": 1.75}, {"member": "Ir", "note": "Its flat form's atoms differ in height by 1.1 Å, so that form isn't a level layer. A reacted structure lies 1.3 eV lower in r²SCAN+rVV10. Its own record lists doubts.", "r²SCAN+rVV10": 3.45, "RPBE": 2.92, "PBEsol": 3.53}, {"member": "Mo", "note": "A reacted structure lies 2.2 eV lower in r²SCAN+rVV10. Its own record lists doubts.", "r²SCAN+rVV10": 3.12, "RPBE": 2.89, "PBEsol": 3.22}, {"member": "Rh", "note": "A reacted structure lies 2.1 eV lower in r²SCAN+rVV10. Its own record lists doubts.", "r²SCAN+rVV10": 2.78, "RPBE": 2.52, "PBEsol": 2.95}, {"member": "Ru", "note": "A reacted structure lies 1.1 eV lower in r²SCAN+rVV10. Its own record lists doubts.", "r²SCAN+rVV10": 3.38, "RPBE": 2.93, "PBEsol": 3.54}, {"member": "W", "note": "A reacted structure lies 3.2 eV lower in r²SCAN+rVV10. Its own record lists doubts.", "r²SCAN+rVV10": 3.97, "RPBE": 3.51, "PBEsol": 3.91}], "agreement": {"margin": 0.04, "RPBE against r²SCAN+rVV10": {"on_each_member's_sign": {"agree": 7, "disagree": 0}, "on_each_pair's_order": {"agree": 18, "disagree": 0, "too_close_to_tell": 3}, "mean_difference": -0.327, "mean_absolute_difference_as_percent_of_the_mean_size": 11.1, "mean_absolute_difference_in_changes_between_members_as_percent_of_their_mean_size": 21.4}, "PBEsol against r²SCAN+rVV10": {"on_each_member's_sign": {"agree": 6, "disagree": 0}, "on_each_pair's_order": {"agree": 14, "disagree": 0, "too_close_to_tell": 1}, "mean_difference": 0.0733, "mean_absolute_difference_as_percent_of_the_mean_size": 3.1, "mean_absolute_difference_in_changes_between_members_as_percent_of_their_mean_size": 12.6}}}]}